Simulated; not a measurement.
{"series": "O replaced by 2 X (0.8 per nm², or 1/4 for each (1×1) cell of the unreconstructed face (a tetragonal cell, with twice the cubic one's area)), on bare tetragonal SrTiO₃(001), TiO₂-ended", "what_changes": "the halogen X", "about": "These values are gathered from the members' own records, and the series may have further members that aren't given here. A pair of members is compared in the methods that have both. The methods disagree on it if two put it in opposite orders, each by more than any stated margin, and it's otherwise too close to tell if one is within that margin. Signs are counted likewise. A percentage is null where the mean size is within the margin. Agreement between methods doesn't show that they're right.", "quantities": [{"quantity": "the mean energy of O(surface) + 2 HX(g) → 2 X(surface) + H₂O(g), in eV", "methods_and_checks": ["r²SCAN+rVV10, on the lowest structures that a search on learned potentials and DFT's relaxations found. A mean or a change counts from the starting surface. RPBE, rev-vdW-DF2 and HSE06 are single points on the r²SCAN+rVV10 structures and lattice, and of those only rev-vdW-DF2 has dispersion. The cell keeps the untreated lattice, so a modified layer can be strained. Energies have no zero-point, thermal or spin–orbit terms, and none is a barrier. These values haven't been checked against measurements."], "members": [{"member": "F", "note": "The added atoms lie on the surface, and break none of its back bonds.", "r²SCAN+rVV10": -2.62, "RPBE": -2.17, "rev-vdW-DF2": -2.35, "HSE06": -2.46}, {"member": "Cl", "note": "The added atoms lie on the surface, and break none of its back bonds.", "r²SCAN+rVV10": -2.1, "RPBE": -1.53, "rev-vdW-DF2": -1.89, "HSE06": -1.94}, {"member": "Br", "note": "The added atoms lie on the surface, and break none of its back bonds.", "r²SCAN+rVV10": -2.22, "RPBE": -1.59, "rev-vdW-DF2": -1.98, "HSE06": -2.02}], "agreement": {"margin": 0.03, "all methods": {"on_each_member's_sign": {"agree": 3, "disagree": 0}, "on_each_pair's_order": {"agree": 3, "disagree": 0}}, "RPBE against r²SCAN+rVV10": {"on_each_member's_sign": {"agree": 3, "disagree": 0}, "on_each_pair's_order": {"agree": 3, "disagree": 0}, "mean_difference": 0.55, "mean_absolute_difference_as_percent_of_the_mean_size": 23.8, "mean_absolute_difference_in_changes_between_members_as_percent_of_their_mean_size": 34.6}, "rev-vdW-DF2 against r²SCAN+rVV10": {"on_each_member's_sign": {"agree": 3, "disagree": 0}, "on_each_pair's_order": {"agree": 3, "disagree": 0}, "mean_difference": 0.24, "mean_absolute_difference_as_percent_of_the_mean_size": 10.4, "mean_absolute_difference_in_changes_between_members_as_percent_of_their_mean_size": 11.5}, "HSE06 against r²SCAN+rVV10": {"on_each_member's_sign": {"agree": 3, "disagree": 0}, "on_each_pair's_order": {"agree": 3, "disagree": 0}, "mean_difference": 0.173, "mean_absolute_difference_as_percent_of_the_mean_size": 7.5, "mean_absolute_difference_in_changes_between_members_as_percent_of_their_mean_size": 7.7}}}, {"quantity": "the rise of the vacuum level over the slab's inside, in eV", "methods_and_checks": ["r²SCAN+rVV10, on the lowest structures that a search on learned potentials and DFT's relaxations found. A mean or a change counts from the starting surface. RPBE, rev-vdW-DF2 and HSE06 are single points on the r²SCAN+rVV10 structures and lattice, and of those only rev-vdW-DF2 has dispersion. The cell keeps the untreated lattice, so a modified layer can be strained. Energies have no zero-point, thermal or spin–orbit terms, and none is a barrier. These values haven't been checked against measurements."], "members": [{"member": "F", "r²SCAN+rVV10": 0.41, "RPBE": 0.41, "rev-vdW-DF2": 0.39, "HSE06": 0.45}, {"member": "Cl", "r²SCAN+rVV10": 0.8, "RPBE": 0.81, "rev-vdW-DF2": 0.74, "HSE06": 0.84}, {"member": "Br", "r²SCAN+rVV10": 0.88, "RPBE": 0.88, "rev-vdW-DF2": 0.8, "HSE06": 0.92}], "agreement": {"margin": 0.03, "all methods": {"on_each_member's_sign": {"agree": 3, "disagree": 0}, "on_each_pair's_order": {"agree": 3, "disagree": 0}}, "RPBE against r²SCAN+rVV10": {"on_each_member's_sign": {"agree": 3, "disagree": 0}, "on_each_pair's_order": {"agree": 3, "disagree": 0}, "mean_difference": 0.00333, "mean_absolute_difference_as_percent_of_the_mean_size": 0.5, "mean_absolute_difference_in_changes_between_members_as_percent_of_their_mean_size": 2.1}, "rev-vdW-DF2 against r²SCAN+rVV10": {"on_each_member's_sign": {"agree": 3, "disagree": 0}, "on_each_pair's_order": {"agree": 3, "disagree": 0}, "mean_difference": -0.0533, "mean_absolute_difference_as_percent_of_the_mean_size": 7.7, "mean_absolute_difference_in_changes_between_members_as_percent_of_their_mean_size": 12.8}, "HSE06 against r²SCAN+rVV10": {"on_each_member's_sign": {"agree": 3, "disagree": 0}, "on_each_pair's_order": {"agree": 3, "disagree": 0}, "mean_difference": 0.04, "mean_absolute_difference_as_percent_of_the_mean_size": 5.7, "mean_absolute_difference_in_changes_between_members_as_percent_of_their_mean_size": 0.0}}}]}